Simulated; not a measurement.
{"formula": "Mg3Au2Zn2P4", "space_group": "P-3m1", "property": "plasma frequency and Fermi velocity", "method": {"name": "r²SCAN", "program": "The DFT code and BoltzTraP2 26.3.1", "known_error": "In our tests on 28 metals, its plasma frequencies missed the measured ones by 13% in the median and were mostly too high, most of all in the magnets Fe and FeSn, at 1.7 and 2.6 times the measured."}, "notes": ["BoltzTraP2 interpolated the bands from 132 irreducible k-points. The sums over the Fermi surface are at 300 K, without spin–orbit coupling. The plasma frequency is Drude's, unscreened. All electrons are taken to have one mean free path λ, which isn't calculated. Correlations that make electrons heavier are left out."], "structure": {"cell": {"a": 4.095, "c": 13.714}, "sites": [["Mg", "1a", 0, 0, 0], ["Mg", "2c", 0, 0, 0.2689], ["Au", "2d", "1/3", "2/3", 0.1274], ["Zn", "2d", "1/3", "2/3", 0.564], ["P", "2d", "1/3", "2/3", 0.3828], ["P", "2d", "1/3", "2/3", 0.8587]], "relaxed_in": "r²SCAN", "starting_structure": "a guess, made by putting other elements into a structure that a learned potential had relaxed, and scaling its cell"}, "values": {"plasma_frequency_eV": 1.94, "rms_fermi_velocity_1e5_m_per_s": 4.93, "resistivity_times_mean_free_path_1e-16_ohm_m2": 69.8, "lowest_plasma_frequency_eV": 1.16, "highest_plasma_frequency_eV": 2.23, "resistivity_times_mean_free_path_along_best_axis_1e-16_ohm_m2": 56.3, "resistivity_times_mean_free_path_along_worst_axis_1e-16_ohm_m2": 134}, "ground_state": {"method": "r²SCAN", "program": "dft", "energy_above_hull_meV_per_atom": 151, "magnetic_order": "none"}, "notes_on_the_results": {"notes": ["The plasma frequency is 2.23 eV in the ab plane and 1.16 along c, with a root mean square of 1.94. On their own k-mesh, these sums have 0.11 states per eV and atom at the Fermi level.", "The resistivity times λ is 56.3 × 10⁻¹⁶ Ω m² in the ab plane and 134 along c, with a harmonic mean of 69.8."]}, "run_times": {"this_property": ["r²SCAN single point with band energies (11 atoms, 225 k-points, bands at 58 k-points): 20 s on 4 vCPUs (AMD EPYC).", "r²SCAN single point with band energies, 2 runs (11 atoms, 225 k-points): 11 s (bands at 132 k-points) and 15 s (bands at 320 k-points) on 16 vCPUs.", "BoltzTraP2, band interpolation and Boltzmann transport, 2 runs (11 atoms, 6 bands): 3 s (132 irreducible k-points) and 4 s (58 irreducible k-points) on 4 vCPUs (Intel Xeon).", "Together these used 8.7 vCPU-minutes."]}}